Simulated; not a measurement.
{"series": "Thermal ALD from MoCl5 and O2", "what_changes": "the film or its face", "about": "These values are gathered from the members' own records, and the series may have further members that aren't given here. A pair of members is compared in the methods that have both. The methods disagree on it if two put it in opposite orders, each by more than any stated margin, and it's otherwise too close to tell if one is within that margin. Signs are counted likewise. A percentage is null where the mean size is within the margin. Agreement between methods doesn't show that they're right.", "quantities": [{"quantity": "the width of the film's window of self-limited growth up to 400 °C, in K (25 for each temperature in it)", "methods_and_checks": ["Our own mean-field simulations of thermal ALD on one face of the film, every 25 °C from 50 to 650 °C, with rate constants from plane-wave DFT: rev-vdW-DF2's structures and vibrations, and each functional's single points. Doses are 10 Pa of the precursor for 2 s and 100 Pa of each co-reactant for 10 s. optB88-vdW is close kin to rev-vdW-DF2, and RPBE has no dispersion, which can give a molecule a false barrier to landing. The model has only the film's own surface and buries free carbon only where a quantity says so, so it can miss the decomposition that ends a real window. It assumes that by-products never return, so that an uphill cycle can run, that a dose of Si or B limits itself, and that just one layer of a compound film can react in a cycle, and mixes freely. It also assumes that H and a co-reactant's own species don't crowd the precursor's, though in DFT's layers they do. Many windows rest on that, so a note gives rev-vdW-DF2's value with shared crowding where it differs. Each cycle has its own list of steps, whose choice can change a carbon-bearing precursor's growth hundreds of times, and decide whether there is any. A full layer can jam, since a step's products need their whole size in it, which can give a false lack of growth. Growth can be very sensitive to those sizes: making one residue 7% smaller cut one cycle's a hundredfold, and giving fragments that differ only in H their own sizes, in place of one, moved some onsets by over 200 K, in several functionals alike. Growth counts as the film's where it's near its composition, the precursor doesn't go on depositing with its residues, and no one foreign solid stays favoured, with over one atom a nm² of its foreign elements on the face, through all the doses (in unlimited growth, the precursor's) of the last cycle, or of most of the last ones where they swing. One usually is after some dose, so a real film may be impure. Growth doesn't count as self-limited where a longer dose of the precursor, or of a co-reactant with Al or Zn, was found to raise the deposit steeply, to several layers. All four functionals put every checked deposition from a halide, a carbonyl or RuO4 too far uphill, by about half of its enthalpy's mean size, so a lack of growth, or etching, may be false even where they agree. This model missed our pass mark against published processes (70% of each outcome right, and temperatures within 50 K, better than guessing their median and 75% in order). So did an earlier version, whose cases guided its changes. It ran at its own doses, on flat faces, and is fitted to no case, but wasn't built blind to any. Growth counted, self-limited or not, at any temperature that the paper tried, unless one foreign solid stayed favoured. The figures are rev-vdW-DF2's. Its new cases are too few for a pass. Of 6 processes that grew the metal, it grew it in 3, but all of those are just old cases with one more dose. In 6 that grew an oxide or a nitride, it grew no metal, but nothing else either. For 7 precursors, its temperatures of decomposition were a mean 219 K from the published ones (42% of the absolute temperature; +162 K with its sign), or 120 K (23%; +40 K) if their carbon can become graphite, against 85 K for guessing their median. Many of the published ones are only upper bounds, and one is disputed. On the old cases, which are no test of the changes, it grew the metal in 19 of the 24 that did (RPBE in 4, and rev-vdW-DF2 in 2 if every adsorbate crowds every other), and wrongly in 3 of the 11 that didn't. It was off by 78 K (16%; +58 K) in 18 lowest reported temperatures of growth, against 47 K for guessing, and by 267 K (50%; +255 K) in 8 of decomposition, or 126 K (24%; +37 K) with graphite, against 86 K. Temperatures outside 50 to 650 °C count as those ends, and without graphite 9 of the 15 precursors didn't decompose below 650 °C. Most of the processes that grew the metal burn the ligands of Ru, Rh or Ir, and none confirms the model's growth from a chloride, or of a silicide or an aluminide. The model also missed our pass mark on published processes for Co, Cu, Ni, Pt, W and four nitrides, with no silicide or aluminide among them. They were listed beforehand, but the model was then changed after runs on closely related cycles, and a few weren't calculated. In rev-vdW-DF2 it grew the metal in 13 of 15 that did (7 if every adsorbate crowds every other, and 4 in RPBE), though two of those were only a Cu precursor's own decomposition. The count stayed at 13 until more of nitrogen's steps were added, which made it 14, but that came after these results had been seen, so the gain is no test. It grew the metal in just 2 of 12 more that had been set aside as poorer tests. It grew a conducting nitride in 2 of 10 that did, and only from 450 °C. Of 28 that gave an oxide, another nitride or nothing, it wrongly grew the conductor in 11 (4 with that crowding), and nothing in 14. With O₂ or O₃ as the only co-reactant, all 12 processes of Co, Cu, Ni and W really gave oxides, but it gave the metal in 7. It was off by a mean 122 K (23% of the absolute temperature; +89 K with its sign) in 11 lowest reported temperatures of growth, most of all on the nitrides, against 79 K for guessing their median. In 11 temperatures of decomposition, many only bounds and none on Cu or Ni, it was off by 264 K (51%; +264 K), or 135 K (26%; +84 K) with graphite, against 66 K. Those figures count as 650 °C the 2 that didn't grow below that, and the 7 that didn't decompose (1 with graphite)."], "members": [{"member": "Mo(110)", "note": "MoCl4 leaves as fast as its vapour pressure in the model allows at 50 °C in optB88-vdW. That rate is an upper bound, and the pressure can be several powers of ten off, so any etching, onset or end of growth there is unsure. Near or below the simulated amounts of O*, DFT's layers rebuild the face or react, so their saturation is unsure, and a real face may go on reacting.", "rev-vdW-DF2": 0.0, "r²SCAN+rVV10": 0.0, "optB88-vdW": 0.0, "RPBE": 0.0}, {"member": "Mo(111)", "note": "MoO3 leaves as fast as its vapour pressure in the model allows at 650 °C in rev-vdW-DF2; 350 °C in RPBE. That rate is an upper bound, and the pressure can be several powers of ten off, so any etching, onset or end of growth there is unsure. Up to 400 °C the film is etched as MoO3 in only some functionals (350 °C in RPBE), so that may be their error. At 350 °C that gas's vapour pressure is about 1e-16 Pa in rev-vdW-DF2, 1e-20 Pa in r²SCAN+rVV10, 1e-17 Pa in optB88-vdW and 1e-5 Pa in RPBE. Near or below the simulated amounts of O*, DFT's layers rebuild the face or react, so their saturation is unsure, and a real face may go on reacting.", "rev-vdW-DF2": 0.0, "r²SCAN+rVV10": 0.0, "optB88-vdW": 0.0, "RPBE": 0.0}, {"member": "Mo(321)", "note": "In the model all sites are alike, and each fragment and top has the best place that was found, so on this face every site can act as the step's edge, and the terraces have no paths of their own. Near or below the simulated amounts of O*, DFT's layers rebuild the face or react, so their saturation is unsure, and a real face may go on reacting.", "rev-vdW-DF2": 0.0, "r²SCAN+rVV10": 0.0, "optB88-vdW": 0.0, "RPBE": 0.0}], "agreement": {"margin": 25.0, "all methods but RPBE": {"on_each_member's_sign": {"agree": 0, "disagree": 0, "too_close_to_tell": 3}, "on_each_pair's_order": {"agree": 0, "disagree": 0, "too_close_to_tell": 3}}, "all methods": {"on_each_member's_sign": {"agree": 0, "disagree": 0, "too_close_to_tell": 3}, "on_each_pair's_order": {"agree": 0, "disagree": 0, "too_close_to_tell": 3}}, "r²SCAN+rVV10 against rev-vdW-DF2": {"on_each_member's_sign": {"agree": 0, "disagree": 0, "too_close_to_tell": 3}, "on_each_pair's_order": {"agree": 0, "disagree": 0, "too_close_to_tell": 3}, "mean_difference": 0.0, "mean_absolute_difference_as_percent_of_the_mean_size": null, "mean_absolute_difference_in_changes_between_members_as_percent_of_their_mean_size": null}, "optB88-vdW against rev-vdW-DF2": {"on_each_member's_sign": {"agree": 0, "disagree": 0, "too_close_to_tell": 3}, "on_each_pair's_order": {"agree": 0, "disagree": 0, "too_close_to_tell": 3}, "mean_difference": 0.0, "mean_absolute_difference_as_percent_of_the_mean_size": null, "mean_absolute_difference_in_changes_between_members_as_percent_of_their_mean_size": null}, "RPBE against rev-vdW-DF2": {"on_each_member's_sign": {"agree": 0, "disagree": 0, "too_close_to_tell": 3}, "on_each_pair's_order": {"agree": 0, "disagree": 0, "too_close_to_tell": 3}, "mean_difference": 0.0, "mean_absolute_difference_as_percent_of_the_mean_size": null, "mean_absolute_difference_in_changes_between_members_as_percent_of_their_mean_size": null}}}]}